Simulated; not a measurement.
{"formula": "Y3Ni4In7", "space_group": "C2/m", "property": "plasma frequency and Fermi velocity", "method": {"name": "r²SCAN", "program": "The DFT code and BoltzTraP2 26.3.1", "known_error": "In our tests on 28 metals, its plasma frequencies missed the measured ones by 13% in the median and were mostly too high, most of all in the magnets Fe and FeSn, at 1.7 and 2.6 times the measured."}, "notes": ["BoltzTraP2 interpolated the bands from 1566 irreducible k-points. The sums over the Fermi surface are at 300 K, without spin–orbit coupling. The plasma frequency is Drude's, unscreened. All electrons are taken to have one mean free path λ, which isn't calculated. Correlations that make electrons heavier are left out."], "values": {"plasma_frequency_eV": 3.43, "rms_fermi_velocity_1e5_m_per_s": 4.39, "resistivity_times_mean_free_path_1e-16_ohm_m2": 19.5, "lowest_plasma_frequency_eV": 2.48, "highest_plasma_frequency_eV": 4.69, "resistivity_times_mean_free_path_along_best_axis_1e-16_ohm_m2": 10.7, "resistivity_times_mean_free_path_along_worst_axis_1e-16_ohm_m2": 36.2}, "structure": {"cell": {"a": 16.239, "b": 4.296, "c": 9.818, "beta": 124.57}, "sites": [["Y", "2a", 0, 0, 0], ["Y", "4i", 0.3094, 0, 0.3002], ["Ni", "4i", 0.1184, 0, 0.8348], ["Ni", "4i", 0.3342, 0, 0.7245], ["In", "2c", 0, 0, 0.5], ["In", "4i", 0.1639, 0, 0.4221], ["In", "4i", 0.3165, 0, 0.9687], ["In", "4i", 0.4942, 0, 0.7227]], "relaxed_in": "r²SCAN", "starting_structure": "a guess, made by putting other elements into a known structure and scaling its cell"}, "ground_state": {"method": "r²SCAN", "program": "dft", "energy_above_hull_meV_per_atom": 54, "magnetic_order": "none"}, "notes_on_the_results": {"notes": ["The plasma frequency is 4.69 eV along b, 2.65 at 5° from the normal to the bc plane and 2.48 at 5° from c, with a root mean square of 3.43. On their own k-mesh, these sums have 0.47 states per eV and atom at the Fermi level.", "The resistivity times λ is 10.7 × 10⁻¹⁶ Ω m² along b, 30.7 at 8° from the normal to the bc plane and 36.2 at 8° from c, with a harmonic mean of 19.5."]}, "run_times": {"this_property": ["r²SCAN single point with band energies, 8 runs (14 atoms, 160 k-points): from 20 s (bands at 85 k-points) to 87 s (bands at 783 k-points) on 16 vCPUs (Intel Xeon), summing to 7.6 min.", "BoltzTraP2, band interpolation and Boltzmann transport, 4 runs (14 atoms, 10 bands): from 4 s (85 irreducible k-points) to 21 s (1,566 irreducible k-points) on 4 vCPUs (AMD EPYC), summing to 35 s.", "Together these used 2.1 vCPU-hours."]}}